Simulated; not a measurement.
{"series": "Adsorption of the compounds MMe3 on fluorinated monoclinic HfO₂(001), with 7.6 bridging F per nm²", "what_changes": "the central atom M", "about": "These values are gathered from the members' own records, and the series may have further members that aren't given here. A pair of members is compared in the methods that have both. The methods disagree on it if two put it in opposite orders, each by more than any stated margin, and it's otherwise too close to tell if one is within that margin. Signs are counted likewise. A percentage is null where the mean size is within the margin. Agreement between methods doesn't show that they're right.", "quantities": [{"quantity": "adsorption energy, in eV", "methods_and_checks": ["Plane-wave PAW DFT, with one adsorbate in a periodic slab's cell. A learned potential proposed the poses, r²SCAN+rVV10 relaxed the best, and the other functionals took its lowest structure, which they relaxed again on metals and left as it was elsewhere, so another form may be lower in them. Each value is for the lowest structure found in which the adsorbate stays whole, counted from the clean slab and the free adsorbate, and is negative for binding. A member that reacted in every start, or in effect in its lowest structure, is missing. Reactions weren't searched for and no barrier was calculated, so a member with no remark on a lower product may be only metastable too. Members can also differ in their cell, as each one's coverage shows, and unlike surfaces in their slab's thickness and in how fully they're ended."], "members": [{"member": "AlMe3", "note": "0.9 per nm²; C bonded to the surface's Hf at 2.45 Å; counted from a metastable form of the clean slab; counted from the monomer, though its vapour can be largely dimers; its class is unchecked against measurements", "r²SCAN+rVV10": -1.77, "rev-vdW-DF2": -1.41, "RPBE-D3": -1.27, "HSE06-D3": -1.84, "ωB97M-V": -1.79}, {"member": "GaMe3", "note": "0.9 per nm²; C bonded to the surface's Hf at 2.51 Å; counted from a metastable form of the clean slab; its class is unchecked against measurements", "r²SCAN+rVV10": -1.14, "rev-vdW-DF2": -0.8, "RPBE-D3": -0.67, "HSE06-D3": -1.18, "ωB97M-V": -1.15}, {"member": "InMe3", "note": "0.9 per nm²; C bonded to the surface's Hf at 2.46 Å; counted from a metastable form of the clean slab; its class is unchecked against measurements", "r²SCAN+rVV10": -1.23, "rev-vdW-DF2": -0.88, "RPBE-D3": -0.74, "HSE06-D3": -1.25, "ωB97M-V": -1.24}], "agreement": {"margin": 0.05, "all methods": {"on_each_member's_sign": {"agree": 3, "disagree": 0}, "on_each_pair's_order": {"agree": 3, "disagree": 0}}, "rev-vdW-DF2 against r²SCAN+rVV10": {"on_each_member's_sign": {"agree": 3, "disagree": 0}, "on_each_pair's_order": {"agree": 3, "disagree": 0}, "mean_difference": 0.35, "mean_absolute_difference_as_percent_of_the_mean_size": 25.4, "mean_absolute_difference_in_changes_between_members_as_percent_of_their_mean_size": 3.2}, "RPBE-D3 against r²SCAN+rVV10": {"on_each_member's_sign": {"agree": 3, "disagree": 0}, "on_each_pair's_order": {"agree": 3, "disagree": 0}, "mean_difference": 0.487, "mean_absolute_difference_as_percent_of_the_mean_size": 35.3, "mean_absolute_difference_in_changes_between_members_as_percent_of_their_mean_size": 4.8}, "HSE06-D3 against r²SCAN+rVV10": {"on_each_member's_sign": {"agree": 3, "disagree": 0}, "on_each_pair's_order": {"agree": 3, "disagree": 0}, "mean_difference": -0.0433, "mean_absolute_difference_as_percent_of_the_mean_size": 3.1, "mean_absolute_difference_in_changes_between_members_as_percent_of_their_mean_size": 7.9}, "ωB97M-V against r²SCAN+rVV10": {"on_each_member's_sign": {"agree": 3, "disagree": 0}, "on_each_pair's_order": {"agree": 3, "disagree": 0}, "mean_difference": -0.0133, "mean_absolute_difference_as_percent_of_the_mean_size": 1.0, "mean_absolute_difference_in_changes_between_members_as_percent_of_their_mean_size": 1.6}}}]}